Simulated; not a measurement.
{"material": "P-31m Ta₂N(0001) on F-43m AlSb(111)B", "family": "metals on semiconductors and insulators", "design": {"substrate": "AlSb", "film": "Ta2N", "fit": 1}, "method": "One abrupt interface between two stoichiometric slabs in vacuum, at 0 K, with the film strained to the substrate. Indices are on the axes of each space group's standard setting. Each crystal was relaxed beforehand in r²SCAN+rVV10 in VASP. The learned potential PET-MAD ranked its faces and endings, and with D3 chose the arrangement, and but for magnetic metals and some other magnets set the film's thinning and inner displacements and each slab's far face, which DFT holds as they are. r²SCAN+rVV10 in our DFT code (PAW, 480 eV, dipole correction) relaxed up to 6 Å on each side of the interface, and the same atoms of each slab alone, for up to three pairs of endings. The values are those of the pair with the highest work of separation less the cost of its two cuts, which is the potential's less what the bare slabs gain in DFT. Band edges are those of the unstrained bulk crystals in HSE06, plus any spin–orbit shift from r²SCAN in VASP, lined up by the atoms' potentials in each slab's middle, and followed to the interface along any field there.", "check_against_measurements": {"summary": "The barriers were compared with published measurements on 249 pairs, whatever face was measured and with a pair's two barriers related by its measured gap, and were 0.45 eV off for electrons and 0.53 for holes (root mean square), with the largest misses on wide gaps. Their differences between two substrates under one metal beat predicting none, though for electrons only narrowly without the gaps of over 5 eV, but those between two metals on one substrate didn't: they were 0.44 eV off against 0.38, though 70% of those measured at 0.2 eV or more had the right sign. The works were compared with those of 62 pairs, mostly from liquid drops on ceramics or glass and then raised by 28% (the median by which the solid metals' calculated surface energies exceed their liquids' measured surface tensions), and were 0.76 J/m² too high on average, most of all on nitrides, SiC and diamond, and their differences were worse than predicting none (1.04 against 0.54 J/m²). The dipole is unchecked. Where two metals' barriers were calculated to differ by 0.65 eV or more, the measured difference was typically a third of that, so a ranking of metals is the calculation's, and may not hold in real contacts. The 25 electron barriers that were calculated at 0.6 eV or less, with 1.5 eV or more for holes, were 0.5 eV too low on average. About a fifth of the library was added after this comparison: most of its magnets, ordered alloys and semimetals, every crystal of over 24 atoms, and those with Pr, Nd or a noble gas. Eleven electron barriers with those metals, seven of them Cr's, were then 0.77 eV off, or 0.43 without Cr on BN, which was 2.2 eV too low. Three more were stopped unfinished.", "properties": {"electron barrier": {"bar": "missed, with an error in a change of substrate of 0.63 eV, against a bar of 0.40 and 1.31 for predicting no change", "least_change_taken_as_resolved": "0.65 eV"}, "hole barrier": {"bar": "missed, with an error in a change of substrate of 0.80 eV, against a bar of 0.40 and 1.71 for predicting no change", "least_change_taken_as_resolved": "0.8 eV"}}, "failed": {"a barrier's change between two metals on one substrate": "an error of 0.44 eV, against a bar of 0.40 and 0.38 for predicting no change", "work of separation": "an error in a change of 1.04 J/m², against a bar of 0.45 and 0.54 for predicting no change"}}, "known_limit": "Against measurements of liquid metals on crystals with a gap, this method's works of separation did worse than predicting no change. They are those of ideal, clean faces, and can be many times the measured ones, above all on diamond, SiC and nitrides. Our DFT code often warns that a k-mesh, which is shifted off Γ, lacks the crystal's symmetry. For 107 bulk crystals with that warning, the HSE06 gaps were within 0.1 eV of VASP's. Its effect on the slabs is untested.", "warnings": ["Nothing tests how far the two crystals would react in time, or whether this interface could be grown. Other faces, endings or oxygen contents can give very different values."], "caution": "Some of these results are doubtful; see the notes after them.", "substrate": {"formula": "AlSb", "space_group": "F-43m", "lattice_lengths_A": [6.165, 6.165, 6.165], "face": "(111)B", "cells_in_the_ending": 4, "outer_planes_before_relaxing": "Sb₃, Al₄ at 0.9 Å", "on_the_relaxed_bare_face": "each element's outermost atom lies at a depth of 0.0 Å for Sb and 1.2 Å for Al", "hse06_gap_eV": 1.55, "r2scan_rvv10_gap_without_spin_orbit_coupling_eV": 1.45, "spin_orbit_coupling_included": true, "bare_ionisation_energy_eV": 5.58, "bare_electron_affinity_eV": 4.03}, "film": {"formula": "Ta2N", "space_group": "P-31m", "lattice_lengths_A": [5.279, 5.279, 4.923], "face": "(0001)", "cells_in_the_ending": 1, "outer_planes_before_relaxing": "Ta₃, N at 1.2 Å, Ta₃ at 2.4 Å", "on_the_relaxed_bare_face": "each element's outermost atom lies at a depth of 0.0 Å for Ta and 1.2 Å for N", "note": "The lattice lengths are the unstrained crystal's, and the bare levels the strained film's.", "bare_work_function_eV": 5.25}, "fit": "3 cells of Ta₂N(0001) on 4 of AlSb(111)B, with [01-10] along [10-1], in 65.8 Å² and 137 atoms; the film is strained by −4.7% and −4.7% in the plane and +5.4% along its normal", "values": {"electron_barrier_eV": 1.24, "hole_barrier_eV": 0.31, "work_of_separation_J_per_m2": 3.33, "shortest_distance_across_A": 2.75, "interface_dipole_eV": -0.02}, "standard_errors": {}, "definitions": {"electron_barrier_eV": "The substrate's conduction edge less the Fermi level.", "hole_barrier_eV": "The Fermi level less the substrate's valence edge.", "work_of_separation_J_per_m2": "The energy to part the interface into two relaxed slabs, with the film still strained.", "shortest_distance_across_A": "The shortest distance between an atom of the substrate and one of the film.", "interface_dipole_eV": "How far joining raises the film's levels against the substrate's, from where a common vacuum level puts them."}, "search": ["the learned potential PET-MAD, with D3's dispersion, relaxed 96 placings of 6 pairs of endings, and has a work of separation of 3.65 J/m² for this one", "AlSb(111)B is made neutral by a partly filled outer plane, and ends, before relaxing and in 4 cells of its face, in Sb₃, Al₄ at 0.9 Å", "Ta₂N ends, before relaxing and in one cell of its face, in Ta₃, N at 1.2 Å, Ta₃ at 2.4 Å"], "other_endings": ["in the same DFT with AlSb ending in Al, Sb₄ at 2.7 Å, which ranks 0.70 J/m² behind: electron barrier 1.12 eV, hole barrier 0.43 eV, dipole +0.86 eV and work of separation 2.50 J/m², with a bare ionisation energy of 4.82 eV for AlSb and Ta–Al nearest across (its joined cell's furthest atom, of Al, moved 2.12 Å; less sure, for states deep in a bare slab's gap, a rearranged joined cell and a rearranged bare slab)", "in the same DFT with Ta₂N ending in N, Ta₃ at 1.2 Å, N at 2.5 Å (the cut goes through a plane of N₂, and leaves it partly filled, with N), which ranks 0.96 J/m² behind: electron barrier 0.93 eV, hole barrier 0.63 eV, dipole +0.05 eV and work of separation 2.05 J/m², with a bare work function of 5.01 eV for Ta₂N and N–Al nearest across (its joined cell's furthest atom, of Sb, moved 1.62 Å; less sure, for states deep in a bare slab's gap and a rearranged joined cell)"], "bonding": "shortest distance across 2.75 Å (Ta–Sb, the film's atom first); contacts within 1.17 times their covalent radii and 0.7 Å of both atoms' shortest: Ta–Sb 13.7 per nm² at 2.75–2.99 Å, Ta–Al 18.2 per nm² at 2.81–2.91 Å", "structure": {"cell_A": [[8.719, 0.0, 0.0], [4.359, 7.551, 0.0], [0.0, 0.0, 53.76]], "symbols": "Sb Al Al Al Al Sb Sb Sb Sb Al Al Al Al Sb Sb Sb Sb Al Al Al Al Sb Sb Sb Sb Al Al Al Al Sb Sb Sb Sb Al Al Al Al Sb Sb Sb Sb Al Al Al Al Sb Sb Sb Sb Al Al Al Al Sb Sb Sb N N Ta Ta Ta N Ta Ta Ta N N Ta Ta Ta N Ta Ta Ta N N Ta Ta Ta N Ta Ta Ta N N Ta Ta Ta N Ta Ta Ta N N Ta Ta Ta N Ta Ta Ta N N Ta Ta Ta N Ta Ta Ta N N Ta Ta Ta N Ta Ta Ta N N Ta Ta Ta N Ta Ta Ta N N Ta Ta Ta N Ta Ta Ta", "substrate_atoms": 56, "positions_from_the_learned_potential_A": [[10.89, 6.29, 7.12], [12.84, 7.41, 8.81], [10.91, 4.04, 8.82], [8.96, 7.42, 8.82], [6.55, 3.78, 9.75], [2.18, 1.25, 9.34], [4.34, 5.05, 10.04], [6.55, 1.23, 10.04], [8.76, 5.05, 10.04], [2.18, 1.26, 12.31], [4.37, 5.03, 12.68], [6.54, 1.27, 12.68], [8.71, 5.03, 12.68], [4.36, 2.52, 13.46], [6.54, 6.29, 13.46], [8.72, 2.52, 13.46], [10.9, 6.29, 13.46], [4.36, 2.52, 16.13], [6.54, 6.29, 16.13], [8.72, 2.52, 16.13], [10.9, 6.29, 16.13], [6.54, 3.78, 17.02], [8.72, 7.55, 17.02], [10.9, 3.78, 17.02], [0.0, 0.0, 17.02], [6.54, 3.78, 19.69], [8.72, 7.55, 19.69], [10.9, 3.78, 19.69], [0.0, 0.0, 19.69], [8.72, 5.03, 20.58], [6.54, 1.26, 20.58], [4.36, 5.03, 20.58], [2.18, 1.26, 20.58], [8.72, 5.03, 23.25], [6.54, 1.26, 23.25], [4.36, 5.03, 23.25], [2.18, 1.26, 23.25], [10.9, 6.29, 24.14], [8.72, 2.52, 24.14], [6.54, 6.29, 24.14], [4.36, 2.52, 24.14], [10.89, 6.29, 26.88], [8.68, 2.54, 26.77], [6.52, 6.27, 26.78], [4.37, 2.53, 26.78], [0.05, 0.05, 27.66], [2.17, 3.7, 27.67], [4.28, 0.04, 27.66], [6.52, 3.78, 27.75], [0.78, 0.42, 30.29], [2.15, 2.88, 30.29], [3.58, 0.47, 30.29], [6.53, 3.78, 30.54], [4.05, 5.22, 30.39], [6.52, 0.91, 30.39], [9.02, 5.21, 30.39], [10.89, 6.28, 46.64], [7.98, 1.25, 46.64], [7.97, 2.92, 45.6], [0.71, 0.42, 45.61], [6.54, 0.4, 45.61], [5.08, 6.29, 44.28], [6.53, 2.09, 43.05], [9.43, 2.09, 43.05], [12.34, 7.13, 43.05], [10.89, 6.29, 41.74], [7.98, 1.25, 41.74], [7.98, 2.93, 40.42], [0.71, 0.41, 40.42], [6.52, 0.42, 40.42], [5.07, 6.29, 39.15], [6.52, 2.09, 37.87], [9.44, 2.1, 37.87], [12.35, 7.13, 37.87], [10.89, 6.29, 36.57], [7.98, 1.25, 36.55], [8.02, 2.94, 35.28], [0.71, 0.4, 35.22], [6.51, 0.41, 35.26], [5.06, 6.31, 33.96], [6.57, 2.15, 32.83], [9.42, 2.09, 32.59], [12.33, 7.14, 32.6], [2.17, 1.25, 46.64], [3.62, 3.77, 46.64], [3.61, 5.44, 45.6], [5.07, 2.94, 45.61], [2.18, 2.92, 45.61], [5.08, 1.25, 44.28], [10.88, 4.61, 43.05], [5.07, 4.61, 43.05], [3.62, 2.09, 43.05], [2.17, 1.25, 41.74], [3.62, 3.77, 41.74], [3.62, 5.45, 40.42], [5.07, 2.93, 40.42], [2.16, 2.93, 40.42], [5.07, 1.25, 39.15], [10.88, 4.6, 37.87], [5.07, 4.61, 37.88], [3.62, 2.08, 37.87], [2.17, 1.25, 36.54], [3.61, 3.77, 36.55], [3.63, 5.46, 35.26], [5.06, 2.89, 35.28], [2.16, 2.94, 35.21], [5.06, 1.23, 33.96], [10.9, 4.61, 32.6], [5.1, 4.55, 32.83], [3.63, 2.11, 32.59], [6.53, 3.77, 46.64], [7.98, 6.29, 46.64], [3.61, 0.4, 45.6], [9.43, 5.46, 45.61], [6.54, 5.44, 45.61], [9.44, 3.77, 44.28], [6.53, 7.13, 43.05], [9.43, 7.13, 43.05], [7.98, 4.61, 43.05], [6.53, 3.77, 41.74], [7.98, 6.29, 41.74], [3.62, 0.42, 40.42], [9.43, 5.45, 40.42], [6.52, 5.45, 40.42], [9.43, 3.77, 39.15], [6.52, 7.13, 37.86], [9.43, 7.13, 37.87], [7.98, 4.61, 37.87], [6.53, 3.77, 36.55], [7.98, 6.29, 36.55], [3.63, 0.42, 35.21], [9.44, 5.44, 35.26], [6.49, 5.48, 35.28], [9.46, 3.77, 33.96], [6.53, 7.12, 32.59], [9.43, 7.12, 32.6], [7.92, 4.62, 32.83]], "relaxed_positions_A": [[10.89, 6.29, 7.12], [12.84, 7.41, 8.81], [10.91, 4.04, 8.82], [8.96, 7.42, 8.82], [6.55, 3.78, 9.75], [2.18, 1.25, 9.34], [4.34, 5.05, 10.04], [6.55, 1.23, 10.04], [8.76, 5.05, 10.04], [2.18, 1.26, 12.31], [4.37, 5.03, 12.68], [6.54, 1.27, 12.68], [8.71, 5.03, 12.68], [4.36, 2.52, 13.46], [6.54, 6.29, 13.46], [8.72, 2.52, 13.46], [10.9, 6.29, 13.46], [4.36, 2.52, 16.13], [6.54, 6.29, 16.13], [8.72, 2.52, 16.13], [10.9, 6.29, 16.13], [6.54, 3.78, 17.02], [8.72, 7.55, 17.02], [10.9, 3.78, 17.02], [0.0, 0.0, 17.02], [6.54, 3.78, 19.69], [8.72, 7.55, 19.69], [10.9, 3.78, 19.69], [0.0, 0.0, 19.69], [8.72, 5.03, 20.58], [6.54, 1.26, 20.58], [4.36, 5.03, 20.58], [2.18, 1.26, 20.58], [8.72, 5.03, 23.25], [6.54, 1.26, 23.25], [4.36, 5.03, 23.25], [2.18, 1.26, 23.25], [10.9, 6.29, 24.14], [8.72, 2.52, 24.14], [6.54, 6.29, 24.14], [4.36, 2.52, 24.14], [10.91, 6.29, 26.9], [8.69, 2.53, 26.78], [6.55, 6.26, 26.78], [4.38, 2.53, 26.78], [0.09, 0.04, 27.68], [2.18, 3.69, 27.68], [4.3, 0.05, 27.68], [6.54, 3.77, 27.79], [0.8, 0.39, 30.34], [2.13, 2.91, 30.34], [3.62, 0.48, 30.34], [6.54, 3.76, 30.52], [3.97, 5.25, 30.42], [6.57, 0.83, 30.4], [9.1, 5.28, 30.41], [10.87, 6.28, 46.61], [7.96, 1.25, 46.61], [7.95, 2.92, 45.58], [0.7, 0.42, 45.59], [6.52, 0.4, 45.58], [5.06, 6.28, 44.25], [6.51, 2.09, 43.03], [9.42, 2.09, 43.02], [12.33, 7.12, 43.03], [10.87, 6.28, 41.71], [7.96, 1.25, 41.71], [7.97, 2.93, 40.39], [0.7, 0.41, 40.39], [6.51, 0.41, 40.39], [5.06, 6.29, 39.12], [6.53, 2.1, 37.87], [9.43, 2.09, 37.86], [12.33, 7.14, 37.86], [10.88, 6.29, 36.56], [7.98, 1.25, 36.56], [7.99, 2.95, 35.27], [0.7, 0.43, 35.23], [6.51, 0.41, 35.27], [5.07, 6.31, 33.97], [6.58, 2.15, 32.82], [9.41, 2.07, 32.64], [12.34, 7.15, 32.67], [2.15, 1.25, 46.61], [3.6, 3.77, 46.61], [3.59, 5.44, 45.58], [5.06, 2.94, 45.59], [2.16, 2.92, 45.58], [5.06, 1.25, 44.25], [10.87, 4.61, 43.03], [5.06, 4.61, 43.02], [3.61, 2.09, 43.03], [2.15, 1.25, 41.71], [3.6, 3.77, 41.71], [3.61, 5.45, 40.39], [5.06, 2.93, 40.39], [2.15, 2.93, 40.39], [5.06, 1.25, 39.12], [10.89, 4.62, 37.87], [5.07, 4.6, 37.87], [3.61, 2.09, 37.85], [2.16, 1.25, 36.54], [3.61, 3.78, 36.56], [3.61, 5.46, 35.26], [5.07, 2.91, 35.28], [2.18, 2.94, 35.23], [5.06, 1.24, 33.97], [10.9, 4.62, 32.67], [5.1, 4.54, 32.82], [3.58, 2.13, 32.65], [6.51, 3.77, 46.61], [7.96, 6.29, 46.61], [3.59, 0.4, 45.58], [9.42, 5.45, 45.59], [6.52, 5.44, 45.58], [9.42, 3.77, 44.25], [6.51, 7.13, 43.03], [9.42, 7.13, 43.02], [7.97, 4.61, 43.03], [6.51, 3.77, 41.71], [7.96, 6.28, 41.71], [3.61, 0.42, 40.39], [9.42, 5.44, 40.39], [6.51, 5.45, 40.39], [9.42, 3.77, 39.12], [6.52, 7.13, 37.86], [9.43, 7.12, 37.86], [7.97, 4.62, 37.86], [6.52, 3.77, 36.56], [7.97, 6.29, 36.56], [3.61, 0.4, 35.23], [9.43, 5.45, 35.27], [6.5, 5.45, 35.26], [9.45, 3.77, 33.98], [6.57, 7.12, 32.63], [9.44, 7.12, 32.66], [7.91, 4.63, 32.82]], "largest_force_eV_per_A": 0.079}, "notes_on_the_results": {"warnings": ["Alone, the slab of AlSb has states deep in its gap, as a face that isn't fully reconstructed does. Its bare levels, the dipole and the work may therefore be far from a real surface's, and so may the line-up where the crystals hardly bond."]}, "run_times": ["structure search with the learned potential PET-MAD and D3 (137 atoms): 433 s on 16 vCPUs (AMD EPYC).", "r²SCAN+rVV10 potentials and edges of a bulk crystal in our DFT code (2 atoms): 8 s on 16 vCPUs (AMD EPYC).", "HSE06 band edges of a bulk crystal in our DFT code (2 atoms): 15 s on 16 vCPUs (AMD EPYC).", "r²SCAN+rVV10 relaxation of a slab in our DFT code, 7 runs (56 to 137 atoms): 58 to 1,198 s each on 16 vCPUs (AMD EPYC, Intel Xeon).", "r²SCAN+rVV10 single point of a slab in our DFT code, 7 runs (56 to 137 atoms): 39 to 359 s each on 16 vCPUs (AMD EPYC)."]}